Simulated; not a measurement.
{"title": "Ordered monolayers of R–NH₂ (R = butyl) on bare monoclinic HfO₂(-111)", "method": "Plane-wave PAW DFT in VASP 6.6.1, at 0 K with no vibrations. rev-vdW-DF2 relaxed the structures, and r²SCAN+rVV10, optB88-vdW and BEEF-vdW are single points on those. The three vdW-DFs use VASP's recommended PAW datasets at 500 eV, and r²SCAN+rVV10 harder ones at 600 eV. The single points have real-space projectors, a dipole correction and on a metal a finer mesh of k-points than the relaxations. Smearing is Gaussian, of 0.15 eV on a metal and otherwise 0.03, and energies are extrapolated to none. At each density, rigid molecules with extended chains were packed from random starts, the learned potential PET-MAD-S with D3 relaxed and varied the best of those, and DFT relaxed the lowest few. The free molecule is the lowest of up to four conformers, with its chain extended. A second search on the potential began from the lowest arrangements of the heads and their protons that it had found with ethyl tails.", "known_errors": "This kind of calculation missed our marks against measured monolayers, each of which was compared at its measured density, or else at the one with the lowest energy per molecule. For 33 layers the change of work function was off by 0.5 to 0.6 eV (69 to 87%, by the functional), mostly too negative, which is about as poor as guessing one value. Only 8 of those were measured from a clean face, and there rev-vdW-DF2 was off by 0.4 eV (56%). The tilts of 22 were off by 23° (109%), mostly too large. The thicknesses of 13 were off by 18%, and the densities of 18 by 19%, both mostly too small. The energies are unchecked. A second, harder search of 55 random layers found a packing over 0.1 eV lower for 3 of them, by up to 0.3 eV (16%). It moved their changes of work function, which depend strongly on the packing, by about 0.14 eV (12%) on average, and by up to 1.6 eV. Finer k-points moved 16 layers' energies by at most 0.02 eV (0.3% on average). The layer is a perfect crystal with at most three molecules in its cell, on a flat face. So small a cell can space the heads unevenly, which overstates a layer's crowding. A real layer has disordered chains, domains and pinholes, and may rebuild the face, as thiolates do on Cu, Ag and Au by binding adatoms. The search started from the stated form of the head, with acidic protons free to move, so another form may be lower. No barrier to forming the layer, or to its falling apart, was calculated. The energies leave out the entropy that a gas loses on binding, and any solvent, so they don't by themselves say which density forms. ", "face": {"name": "bare monoclinic HfO₂(-111)", "made": "The slab was cut from the bulk crystal, with 3 trilayers, of which the lowest is held. Its back is bare and relaxed. It keeps the lattice constants of r²SCAN+rVV10, and was relaxed again in each layer's own cell."}, "molecule": {"formula": "C₄H₁₁N", "smiles": "NCCCC", "R": "butyl"}, "equation": "R–NH₂ → RNH₂*", "notation": "* marks what is on the face, and a negative energy is downhill from the clean face and the gas. A tilt is from the face's normal, and the thickness runs from the clean face's highest atom to each molecule's highest, both other than H, and is averaged over the cell's molecules. The change of work function is that of the vacuum level over the face, against that under the slab. It leaves out band bending.", "layers": [{"molecules_per_nm²": 4.58, "area_per_molecule_Å²": 21.8, "molecules_in_the_cell": 2, "k_points": "3×3", "energy_of_the_equation_per_molecule_eV": {"rev-vdW-DF2": -1.37, "r²SCAN+rVV10": -1.49, "optB88-vdW": -1.54, "BEEF-vdW": -0.97}, "energy_per_area_in_rev-vdW-DF2_eV_per_nm²": -6.3, "change_of_work_function_eV": {"rev-vdW-DF2": -2.66, "r²SCAN+rVV10": -2.68, "optB88-vdW": -2.67, "BEEF-vdW": -2.63}, "tilt_of_each_tail_degrees": [10, 22], "thickness_Å": 5.8, "gauche_bonds_within_the_cell's_tails": 0, "each_molecule's_bonds_to_the_face_Å": ["N–Hf 2.37", "N–Hf 2.43"], "packings_relaxed_with_the_potential": 240, "DFT's_other_packings_above_it_eV_per_molecule": [0.03, 0.05]}, {"molecules_per_nm²": 2.29, "area_per_molecule_Å²": 43.7, "molecules_in_the_cell": 1, "k_points": "3×3", "energy_of_the_equation_per_molecule_eV": {"rev-vdW-DF2": -1.72, "r²SCAN+rVV10": -1.85, "optB88-vdW": -1.9, "BEEF-vdW": -1.28}, "energy_per_area_in_rev-vdW-DF2_eV_per_nm²": -3.9, "change_of_work_function_eV": {"rev-vdW-DF2": -1.43, "r²SCAN+rVV10": -1.44, "optB88-vdW": -1.44, "BEEF-vdW": -1.4}, "tilt_of_each_tail_degrees": [73], "thickness_Å": 3.0, "gauche_bonds_within_the_cell's_tails": 0, "each_molecule's_bonds_to_the_face_Å": ["N–Hf 2.35"], "packings_relaxed_with_the_potential": 207, "DFT's_other_packings_above_it_eV_per_molecule": [0.06, 0.13]}], "between_the_densities": {"molecules_per_nm²_with_the_lowest_energy_per_molecule": {"rev-vdW-DF2": 2.29, "r²SCAN+rVV10": 2.29, "optB88-vdW": 2.29, "BEEF-vdW": 2.29}, "one_density_is_within_0.05_eV_of_the_lowest_in_every_method": true, "energy_of_each_added_molecule_eV": {"from 2.29 to 4.58 per nm²": {"rev-vdW-DF2": -1.0, "r²SCAN+rVV10": -1.1, "optB88-vdW": -1.2, "BEEF-vdW": -0.7}}, "note": "An added molecule's energy is a small difference between two layers, which magnifies their errors several times."}, "structure_of_one_layer": {"molecules_per_nm²": 4.58, "cell_Å": [[6.265, 3.678, 0.0], [-5.605, 3.678, 0.0], [0.0, 0.0, 36.0]], "atoms_Å": ["O -3.95 3.17 1.00 held", "O 4.99 4.09 1.45 held", "O -1.22 4.18 1.55 held", "Hf -2.43 2.31 1.90 held", "O 2.56 4.31 1.95 held", "Hf 3.79 2.56 2.16 held", "Hf 0.65 3.77 2.45 held", "O 1.77 1.99 2.14 held", "Hf -5.03 3.99 2.42 held", "O 0.22 5.78 2.94 held", "O -0.57 2.21 3.15 held", "O -3.36 3.06 3.49 held", "O 3.72 2.87 4.13", "O 1.02 3.84 4.50", "O 0.23 0.26 4.73", "Hf -0.11 5.70 5.03", "O -1.38 4.10 5.29", "Hf -0.29 2.23 5.30", "Hf -3.34 3.51 5.51", "O -2.24 1.67 5.53", "Hf 2.75 3.77 5.74", "O 1.77 1.82 6.07", "O 1.61 5.61 6.28", "O 4.53 2.96 6.59", "O -0.31 2.51 7.34", "O -3.06 3.53 7.69", "O 2.40 3.65 7.82", "Hf 1.40 1.73 8.33", "O -5.35 3.72 8.84", "Hf 2.00 5.62 8.44", "Hf 4.48 3.20 8.55", "O 0.01 5.07 8.57", "Hf -1.23 3.47 8.91", "O -2.29 1.50 9.19", "O -2.34 5.41 9.33", "O 0.43 2.65 9.83", "N 1.72 4.91 10.68", "C 0.88 5.62 11.66", "C 0.93 5.01 13.06", "C 0.24 5.85 14.13", "C 0.36 5.25 15.52", "H 1.28 3.96 10.46", "H 2.65 4.72 11.06", "H -0.15 5.62 11.28", "H 1.19 6.68 11.70", "H 0.50 3.99 13.04", "H 1.99 4.86 13.35", "H -0.83 5.98 13.86", "H 0.67 6.87 14.12", "H -0.09 4.24 15.56", "H 1.42 5.14 15.82", "H -0.14 5.87 16.29", "N -1.82 3.38 11.27", "C -2.61 4.37 12.02", "C -2.80 4.06 13.51", "C -3.58 5.16 14.23", "C -3.70 4.92 15.74", "H -2.25 2.45 11.27", "H -0.88 3.24 11.68", "H -3.59 4.48 11.52", "H -2.13 5.35 11.90", "H -3.31 3.09 13.63", "H -1.81 3.93 13.98", "H -4.58 5.24 13.78", "H -3.09 6.13 14.05", "H -4.21 3.97 15.95", "H -2.71 4.89 16.21", "H -4.28 5.73 16.22"]}, "run_times": ["rev-vdW-DF2 relaxation of a molecule in VASP, with the learned potential PET-MAD-S choosing the steps, 2 runs (16 atoms): 189 to 276 s each on 32 vCPUs (AMD EPYC).", "single points of a molecule in VASP, in rev-vdW-DF2, optB88-vdW, BEEF-vdW (16 atoms): 224 s on 32 vCPUs (AMD EPYC).", "single points of a molecule in VASP, in r²SCAN+rVV10 (16 atoms): 197 s on 32 vCPUs (Intel Xeon).", "search over packings with the learned potential PET-MAD-S and D3, 6 runs (56 to 68 atoms): 230 to 483 s each on 32 vCPUs (AMD EPYC, Intel Xeon).", "rev-vdW-DF2 relaxation in VASP, with the learned potential PET-MAD-S choosing the steps, 6 runs (52 to 68 atoms): 452 to 1,062 s each on 32 vCPUs (AMD EPYC, Intel Xeon).", "rev-vdW-DF2 relaxation in VASP, with the learned potential PET-MAD-S choosing the steps, 3 runs (36 atoms): 544 to 990 s each on 16 vCPUs (AMD EPYC, Intel Xeon).", "single points in VASP, in rev-vdW-DF2, optB88-vdW, BEEF-vdW, 2 runs (52 to 68 atoms): 526 to 547 s each on 32 vCPUs (AMD EPYC).", "single points in VASP, in r²SCAN+rVV10, 3 runs (36 to 68 atoms): 764 to 1,269 s each on 32 vCPUs (AMD EPYC).", "single points in VASP, in rev-vdW-DF2, with spin, 2 runs (52 to 68 atoms): 333 to 409 s each on 32 vCPUs (AMD EPYC).", "single points in VASP, in rev-vdW-DF2, optB88-vdW, BEEF-vdW (36 atoms): 701 s on 16 vCPUs (AMD EPYC).", "search over packings with the learned potential PET-MAD-S and D3, 6 runs (46 to 52 atoms): 215 to 487 s each on 16 vCPUs (AMD EPYC, Intel Xeon)."]}